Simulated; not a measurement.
{"formula": "KOsOF4", "space_group": "C2/m", "property": "magnetic ground state among collinear orders", "method": {"name": "r²SCAN", "program": "dft", "known_error": "On insulators without a U in our tests, it told rightly whether a magnet has a net moment or is an antiferromagnet in 124 of 135, missed measured ordered moments by 0.4 μB on average, and gave an order to 9 of 22 that really have none. Its competing phases and elements may have used any of our builds. Put on one zero, their energies agreed within 0.13 meV per atom in nine of ten, but about one magnetic run in fifty ended in another state."}, "notes": ["The moments are spins alone, and a site's is that within a sphere whose radius is about 0.4 of its atom's shortest bond. That holds only a third to three quarters of a 4d or 5d ion's spin.", "A label such as F1 counts that element's sites, in the structure's order.", "The values with spin–orbit coupling rest on a further run, with no atom moved and the spins started along c. All the others leave it out.", "With spin–orbit coupling a gap in r²SCAN is usually too narrow, so it needn't be nearer the real one than the gap without.", "The magnetic orders were compared without spin–orbit coupling, which is strong on Os, and can change which is lowest."], "caution": "Some of these results are doubtful; see the notes after them.", "structure": {"cell": {"a": 9.191, "b": 3.721, "c": 6.397, "beta": 114.44}, "sites": [["K", "2a", 0, 0, 0], ["Os", "2d", 0, 0.5, 0.5], ["O", "2c", 0, 0, 0.5], ["F", "4i", 0.3305, 0, 0.1965], ["F", "4i", 0.3642, 0, 0.6612]], "relaxed_in": "r²SCAN", "starting_structure": "a guess, made by putting other elements into another crystal's structure, and relaxing or resizing it with learned potentials"}, "values": {"magnetic_order": "antiferromagnetic", "kind_of_order_is_decided_in_this_method": true, "net_moment_μB_per_formula_unit": 0.0, "site_moments_μB": {"Os": [1.06, -1.06], "F1": [0.07, -0.07], "F2": [0.07, -0.07]}, "with_spin_orbit": {"sizes_of_spin_moments_μB": {"Os": 1.02}}, "without_it_on_the_same_k_points": {"sizes_of_spin_moments_μB": {"Os": 1.06}}, "list_of_orders": [{"order": "spins opposed in all of the Os–Os pairs at 3.69 Å, half at 4.95 Å and 1/3 at 6.43 Å", "energy_meV_per_magnetic_atom": -181}, {"order": "spins opposed in all of the Os–Os pairs at 3.69 Å, half at 4.95 Å and half at 6.43 Å", "energy_meV_per_magnetic_atom": -179}, {"order": "the ground state's order (spins opposed in all of the Os–Os pairs at 3.69 Å, half at 4.95 Å and 2/3 at 6.43 Å)", "energy_meV_per_magnetic_atom": -178}, {"order": "spins opposed in none of the Os–Os pairs at 3.69 Å, all at 4.95 Å and 2/3 at 6.43 Å (0.7 μB on Os)", "energy_meV_per_magnetic_atom": -0.9}, {"order": "parallel spins (0.5 μB on Os)", "energy_meV_per_magnetic_atom": 0}]}, "ground_state": {"method": "r²SCAN", "program": "dft", "energy_above_hull_meV_per_atom": 0}, "notes_on_the_results": {"notes": ["By their coarse meshes of k-points, the list's energies can be several meV off.", "Spins are opposed in all of the Os–Os pairs at 3.72 Å and in half at 4.96 Å. The spins form alternating (1 1 −1) layers, 3.2 Å apart. The pairs that O bridges at over 140° are Os–O–Os at 3.72 Å (180°), all opposed.", "This is the lowest state found from ten collinear starts. The list's distances and energies, per Os, are from rougher runs with fewer k-points, on the structure relaxed from parallel spins. With the two compared states relaxed and with the full k-points, this state lies 217 meV per Os below parallel spins. The order that is lowest in the list ends 0.1 meV per Os above this one. The list leaves out further states, from +5.6 up. In the list, the states at −0.9 and 0 are metals.", "Without a U, the gap in r²SCAN of a compound with moments on an open d shell can be several times too narrow."]}}